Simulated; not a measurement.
{"series": "Local modes of Si_Hf–v_O(+2) across hosts", "what_changes": "the host", "about": "These values are gathered from the members' own records, and the series may have further members that aren't given here. A pair of members is compared in the methods that have both. The methods disagree on it if two put it in opposite orders, each by more than any stated margin, and it's otherwise too close to tell if one is within that margin. Signs are counted likewise. A percentage is null where the mean size is within the margin. Agreement between methods doesn't show that they're right.", "quantities": [{"quantity": "the harmonic wavenumber of the highest local vibrational mode of the defect's light atoms and their neighbours, in cm⁻¹", "methods_and_checks": ["Plane-wave PAW DFT in VASP, by finite displacements, in cells of 64 to 224 sites. Each method relaxes the defect itself, on one fixed lattice. A mode counts as local only outside the host's phonon bands, so a defect with none may still vibrate faster than one whose mode lies in a gap between them. Another method's value is for the mode that is highest in r²SCAN, though it may not be that method's own highest. It's r²SCAN's value times their ratio, which may be from a smaller cell or fewer k-points. A small v is a vacancy. For modes of heavier atoms, r²SCAN passed a check against 45 measured lines in semiconductors, with none in an oxide. It found no mode for one. Its harmonic values of the rest were 2.0% off on average and 9% at worst, and its changes between defects in one host were 8% off, with the right sign in 269 of the 270 that were over 3%. HSE06 was about 2% off, and PBEsol and RPBE 3 to 4% too low."], "members": [{"member": "Hf₀.₅Zr₀.₅O₂ in hafnia's polar orthorhombic form, with Hf and Zr in alternate (001) planes", "note": "In r²SCAN it lies 7% above the host's phonon bands. The light atom with the largest share is Si (28%), which is nearest to O at 1.67 Å and O at 1.68 Å.", "r²SCAN": 837.0, "HSE06": 841.0, "PBEsol": 806.0, "RPBE": 818.0}, {"member": "hafnon, HfSiO₄", "note": "In r²SCAN it lies in the gap between the host's phonon bands, from 681 to 877 cm⁻¹. It's mostly a motion of the atoms about the light ones.", "r²SCAN": 848.0, "PBEsol": 832.0, "RPBE": 844.0}, {"member": "monoclinic HfO₂", "note": "In r²SCAN it lies 4% above the host's phonon bands, but so near them that the longest longitudinal optical waves, which the cell lacks, may reach it. The light atom with the largest share is Si (18%), which is nearest to O at 1.66 Å and O at 1.67 Å.", "r²SCAN": 851.0, "HSE06": 858.0, "PBEsol": 821.0, "RPBE": 833.0}, {"member": "polar orthorhombic HfO₂", "note": "In r²SCAN it lies 7% above the host's phonon bands. The light atom with the largest share is Si (27%), which is nearest to O at 1.67 Å and O at 1.67 Å. Its form may be metastable in r²SCAN.", "r²SCAN": 839.0, "HSE06": 844.0, "PBEsol": 809.0, "RPBE": 822.0}], "agreement": {"margin": 10.0, "all methods": {"on_each_member's_sign": {"agree": 4, "disagree": 0}, "on_each_pair's_order": {"agree": 3, "disagree": 0, "too_close_to_tell": 3}}, "PBEsol against r²SCAN": {"on_each_member's_sign": {"agree": 4, "disagree": 0}, "on_each_pair's_order": {"agree": 3, "disagree": 0, "too_close_to_tell": 3}, "mean_difference": -26.8, "mean_absolute_difference_as_percent_of_the_mean_size": 3.2, "mean_absolute_difference_in_changes_between_members_as_percent_of_their_mean_size": null}, "RPBE against r²SCAN": {"on_each_member's_sign": {"agree": 4, "disagree": 0}, "on_each_pair's_order": {"agree": 3, "disagree": 0, "too_close_to_tell": 3}, "mean_difference": -14.5, "mean_absolute_difference_as_percent_of_the_mean_size": 1.7, "mean_absolute_difference_in_changes_between_members_as_percent_of_their_mean_size": null}, "HSE06 against r²SCAN": {"on_each_member's_sign": {"agree": 3, "disagree": 0}, "on_each_pair's_order": {"agree": 2, "disagree": 0, "too_close_to_tell": 1}, "mean_difference": 5.33, "mean_absolute_difference_as_percent_of_the_mean_size": 0.6, "mean_absolute_difference_in_changes_between_members_as_percent_of_their_mean_size": null}}}]}